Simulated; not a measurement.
{"material": "amorphous Si₄₇La₄₄Mg₉ oxynitride with 18% N", "family": "silicate, aluminate and oxynitride glasses", "design": {"Al": 0, "Mg": 9, "Sr": 0, "La": 44, "Y": 0, "Sc": 0, "Ta": 0, "Ti": 0, "nitrogen": 18}, "nominal_atomic_percent": {"Si": 18.43, "La": 17.25, "Mg": 3.53, "O": 49.85, "N": 10.94}, "method": "One small cell of this glass, which a learned potential quenched from the melt. r²SCAN in the DFT code relaxed the atoms without spin, in a cell whose volume the potential had set, and HSE06 was run on the result. A gap lies between a cell's highest filled and lowest empty levels at Γ, so tail and defect states count. The formation energy is from the elements' crystals and O₂ and N₂ molecules, with no correction. The quench is many orders of magnitude faster than any real melt's, and the glass has no hydrogen or pores, so a deposited film may be denser or lighter. This composition may crystallise, unmix or lose nitrogen when it is really melted.", "check_against_measurements": "None of these values has been checked against measurements.", "atoms_in_the_cell": {"La": 14, "Mg": 3, "N": 8, "O": 40, "Si": 14}, "shows_crystalline_order": false, "formation_energy_ev_per_atom": -2.993, "r2scan_gap_ev": 3.657, "hse06_gap_ev": 4.678, "relaxation": {"converged": true, "steps": 7, "energy_change_ev": -0.108, "largest_force_left_ev_per_angstrom": 0.043}, "structure_from_the_learned_potential": {"cubic_cell_side_angstrom": 10.421, "positions_angstrom": {"La": [[8.488, 0.013, 0.897], [3.709, 6.752, 4.747], [5.037, 9.121, 1.611], [8.959, 3.522, 1.647], [5.922, 2.146, 7.058], [8.366, 7.306, 2.964], [9.922, 1.9, 7.85], [1.587, 5.248, 8.159], [8.221, 0.92, 4.429], [2.442, 9.487, 7.731], [4.879, 2.11, 3.316], [6.165, 8.92, 8.413], [7.171, 5.156, 8.919], [1.555, 1.462, 1.076]], "Mg": [[2.785, 4.738, 1.174], [0.072, 9.133, 5.218], [5.506, 1.728, 10.316]], "N": [[7.902, 5.952, 5.346], [10.098, 5.2, 4.018], [5.987, 8.085, 5.816], [1.997, 2.88, 7.354], [1.536, 3.178, 4.567], [2.245, 0.77, 3.522], [8.094, 7.581, 7.66], [4.323, 9.311, 3.989]], "O": [[2.441, 5.489, 3.264], [6.136, 4.572, 6.802], [2.761, 5.041, 6.094], [8.035, 1.157, 6.962], [4.075, 2.72, 5.502], [7.193, 3.157, 4.864], [3.903, 8.664, 9.765], [4.563, 10.025, 6.82], [2.033, 8.854, 5.165], [9.331, 5.311, 10.289], [6.046, 0.559, 5.009], [2.363, 8.664, 2.458], [4.664, 4.171, 1.854], [9.636, 4.236, 6.822], [4.23, 1.755, 8.742], [0.062, 9.139, 7.282], [4.296, 1.07, 1.383], [1.744, 0.919, 9.058], [2.41, 3.304, 9.991], [6.668, 3.066, 9.33], [10.176, 1.723, 3.014], [0.428, 7.099, 1.257], [5.057, 6.834, 2.405], [0.092, 7.218, 9.018], [5.425, 6.708, 9.184], [7.255, 9.265, 2.521], [0.16, 0.823, 5.41], [6.481, 10.363, 10.122], [2.932, 6.038, 10.127], [8.519, 7.847, 0.36], [1.042, 3.868, 1.949], [3.07, 7.184, 7.848], [7.393, 1.794, 2.241], [7.183, 5.249, 1.99], [10.263, 8.796, 3.183], [0.522, 9.729, 0.813], [5.586, 5.063, 4.157], [8.573, 8.54, 5.129], [9.705, 1.943, 10.385], [10.375, 6.651, 6.463]], "Si": [[2.643, 3.413, 5.866], [3.837, 7.08, 9.318], [2.685, 9.617, 3.85], [0.939, 1.611, 4.182], [7.575, 7.567, 5.997], [5.631, 5.326, 2.471], [5.266, 9.57, 5.365], [9.568, 5.366, 5.62], [9.772, 7.728, 7.615], [9.753, 6.87, 0.035], [2.69, 2.255, 8.754], [6.749, 4.656, 5.297], [0.816, 8.581, 1.904], [1.144, 4.513, 3.498]]}}, "structure_relaxed_by_dft": {"cubic_cell_side_angstrom": 10.421, "positions_angstrom": {"La": [[8.469, 0.029, 0.869], [3.715, 6.761, 4.725], [5.021, 9.123, 1.579], [8.952, 3.523, 1.708], [5.924, 2.151, 7.062], [8.315, 7.316, 2.949], [9.932, 1.92, 7.805], [1.595, 5.224, 8.142], [8.234, 0.872, 4.429], [2.426, 9.501, 7.743], [4.887, 2.069, 3.313], [6.171, 8.926, 8.383], [7.138, 5.155, 8.976], [1.53, 1.481, 1.059]], "Mg": [[2.81, 4.768, 1.201], [0.08, 9.099, 5.209], [5.491, 1.726, 10.316]], "N": [[7.93, 5.952, 5.331], [10.119, 5.186, 3.998], [6.006, 8.096, 5.804], [2.027, 2.894, 7.341], [1.554, 3.176, 4.561], [2.212, 0.751, 3.507], [8.1, 7.575, 7.633], [4.322, 9.322, 3.98]], "O": [[2.454, 5.5, 3.256], [6.178, 4.563, 6.829], [2.779, 5.038, 6.078], [8.053, 1.114, 6.999], [4.098, 2.717, 5.504], [7.227, 3.165, 4.886], [3.839, 8.694, 9.727], [4.547, 9.992, 6.807], [2.034, 8.845, 5.171], [9.295, 5.331, 10.306], [6.05, 0.553, 5.02], [2.348, 8.624, 2.487], [4.665, 4.156, 1.879], [9.694, 4.237, 6.807], [4.234, 1.742, 8.74], [0.069, 9.126, 7.269], [4.295, 1.054, 1.368], [1.738, 0.944, 9.052], [2.431, 3.325, 9.965], [6.668, 3.065, 9.342], [10.155, 1.741, 3.047], [0.405, 7.111, 1.251], [5.066, 6.816, 2.435], [0.078, 7.217, 9.011], [5.408, 6.756, 9.227], [7.201, 9.277, 2.503], [0.159, 0.827, 5.424], [6.45, 10.349, 10.118], [2.933, 6.053, 10.135], [8.502, 7.863, 0.364], [1.079, 3.866, 1.948], [3.079, 7.169, 7.82], [7.396, 1.787, 2.247], [7.168, 5.223, 2.028], [10.235, 8.807, 3.177], [0.532, 9.74, 0.831], [5.582, 5.061, 4.203], [8.571, 8.577, 5.116], [9.701, 1.95, 0.014], [10.389, 6.658, 6.435]], "Si": [[2.67, 3.41, 5.848], [3.81, 7.106, 9.304], [2.676, 9.612, 3.854], [0.938, 1.612, 4.191], [7.589, 7.573, 5.979], [5.625, 5.305, 2.51], [5.265, 9.568, 5.354], [9.595, 5.361, 5.597], [9.775, 7.715, 7.598], [9.733, 6.882, 0.03], [2.706, 2.263, 8.744], [6.767, 4.655, 5.315], [0.803, 8.584, 1.913], [1.171, 4.506, 3.491]]}}, "run_times": ["a learned potential's quench at 7 K/ps in LAMMPS, 4 melts to a run, 4 runs (398 to 403 atoms): 2,662 to 3,819 s each on 4 vCPUs (AMD EPYC, Intel Xeon).", "a learned potential's quench of 6 small cells in LAMMPS (79 atoms): 216 s on 4 vCPUs (AMD EPYC).", "r²SCAN relaxation, 6 runs (79 to 82 atoms): 40 to 113 s each on 16 vCPUs (Intel Xeon).", "r²SCAN single point, 6 runs (79 to 82 atoms): 11 to 19 s each on 16 vCPUs (Intel Xeon).", "HSE06 single point, 6 runs (79 to 82 atoms): 12 to 52 s each on 16 vCPUs (AMD EPYC, Intel Xeon)."]}